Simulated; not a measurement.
{"material": "Fm-3m ScS(100) on Fddd RuAl₂(101)", "family": "metals on semiconductors and insulators", "design": {"substrate": "RuAl2", "film": "ScS", "fit": 1}, "method": "One abrupt interface between two stoichiometric slabs in vacuum, at 0 K, with the film strained to the substrate. Indices are on the axes of each space group's standard setting. Each crystal was relaxed beforehand in r²SCAN+rVV10 in VASP. The learned potential PET-MAD ranked its faces and endings, and with D3 chose the arrangement, and but for magnetic metals and some other magnets set the film's thinning and inner displacements and each slab's far face, which DFT holds as they are. r²SCAN+rVV10 in our DFT code (PAW, 480 eV, dipole correction) relaxed up to 6 Å on each side of the interface, and the same atoms of each slab alone, for up to three pairs of endings. The values are those of the pair with the highest work of separation less the cost of its two cuts, which is the potential's less what the bare slabs gain in DFT. Band edges are those of the unstrained bulk crystals in HSE06, plus any spin–orbit shift from r²SCAN in VASP, lined up by the atoms' potentials in each slab's middle, and followed to the interface along any field there.", "check_against_measurements": {"summary": "The barriers were compared with published measurements on 249 pairs, whatever face was measured and with a pair's two barriers related by its measured gap, and were 0.45 eV off for electrons and 0.53 for holes (root mean square), with the largest misses on wide gaps. Their differences between two substrates under one metal beat predicting none, though for electrons only narrowly without the gaps of over 5 eV, but those between two metals on one substrate didn't: they were 0.44 eV off against 0.38, though 70% of those measured at 0.2 eV or more had the right sign. The works were compared with those of 62 pairs, mostly from liquid drops on ceramics or glass and then raised by 28% (the median by which the solid metals' calculated surface energies exceed their liquids' measured surface tensions), and were 0.76 J/m² too high on average, most of all on nitrides, SiC and diamond, and their differences were worse than predicting none (1.04 against 0.54 J/m²). The dipole is unchecked. Where two metals' barriers were calculated to differ by 0.65 eV or more, the measured difference was typically a third of that, so a ranking of metals is the calculation's, and may not hold in real contacts. The 25 electron barriers that were calculated at 0.6 eV or less, with 1.5 eV or more for holes, were 0.5 eV too low on average. About a fifth of the library was added after this comparison: most of its magnets, ordered alloys and semimetals, every crystal of over 24 atoms, and those with Pr, Nd or a noble gas. Eleven electron barriers with those metals, seven of them Cr's, were then 0.77 eV off, or 0.43 without Cr on BN, which was 2.2 eV too low. Three more were stopped unfinished.", "properties": {"electron barrier": {"bar": "missed, with an error in a change of substrate of 0.63 eV, against a bar of 0.40 and 1.31 for predicting no change", "least_change_taken_as_resolved": "0.65 eV"}, "hole barrier": {"bar": "missed, with an error in a change of substrate of 0.80 eV, against a bar of 0.40 and 1.71 for predicting no change", "least_change_taken_as_resolved": "0.8 eV"}}, "failed": {"a barrier's change between two metals on one substrate": "an error of 0.44 eV, against a bar of 0.40 and 0.38 for predicting no change", "work of separation": "an error in a change of 1.04 J/m², against a bar of 0.45 and 0.54 for predicting no change"}}, "warnings": ["Nothing tests how far the two crystals would react in time, or whether this interface could be grown. Other faces, endings or oxygen contents can give very different values."], "caution": "Some of these results are doubtful; see the notes after them.", "substrate": {"formula": "RuAl2", "space_group": "Fddd", "lattice_lengths_A": [4.699, 7.963, 8.772], "face": "(101)", "cells_in_the_ending": 1, "outer_planes_before_relaxing": "Ru₂Al₄, Ru₂Al₄ at 2.1 Å", "on_the_relaxed_bare_face": "each element's outermost atom lies at a depth of 0.0 Å for Al and 0.3 Å for Ru", "hse06_gap_eV": 0.59, "r2scan_rvv10_gap_without_spin_orbit_coupling_eV": 0.18, "spin_orbit_coupling_included": true, "bare_ionisation_energy_eV": 4.54, "bare_electron_affinity_eV": 3.95}, "film": {"formula": "ScS", "space_group": "Fm-3m", "lattice_lengths_A": [5.205, 5.205, 5.205], "face": "(100)", "cells_in_the_ending": 1, "outer_planes_before_relaxing": "ScS, ScS at 2.6 Å", "on_the_relaxed_bare_face": "each element's outermost atom lies at a depth of 0.0 Å for S and 0.4 Å for Sc", "note": "The lattice lengths are the unstrained crystal's, and the bare levels the strained film's.", "bare_work_function_eV": 2.83}, "fit": "6 cells of ScS(100) on 2 of RuAl₂(101), with [001] along [10-1], in 79.2 Å² and 192 atoms; the film is strained by +2.0% and −4.4% in the plane and +0.6% along its normal", "values": {"electron_barrier_eV": 0.84, "hole_barrier_eV": -0.24, "work_of_separation_J_per_m2": 1.44, "shortest_distance_across_A": 2.74, "interface_dipole_eV": -1.96}, "standard_errors": {"electron_barrier_eV": 0.24, "hole_barrier_eV": 0.24, "interface_dipole_eV": 0.24}, "definitions": {"electron_barrier_eV": "The substrate's conduction edge less the Fermi level.", "hole_barrier_eV": "The Fermi level less the substrate's valence edge.", "work_of_separation_J_per_m2": "The energy to part the interface into two relaxed slabs, with the film still strained.", "shortest_distance_across_A": "The shortest distance between an atom of the substrate and one of the film.", "interface_dipole_eV": "How far joining raises the film's levels against the substrate's, from where a common vacuum level puts them.", "standard_errors": "Rough allowances for tied endings, a field in a slab, charge in r²SCAN's bands or a semimetal's gap on the k-mesh. They aren't statistical, and leave out the method's own error."}, "search": ["the learned potential PET-MAD, with D3's dispersion, relaxed 32 placings, and has a work of separation of 1.82 J/m² for this one", "RuAl₂ ends, before relaxing and in one cell of its face, in Ru₂Al₄, Ru₂Al₄ at 2.1 Å", "ScS ends, before relaxing and in one cell of its face, in ScS, ScS at 2.6 Å"], "other_endings": [], "bonding": "shortest distance across 2.74 Å (Sc–Ru, the film's atom first); contacts within 1.17 times their covalent radii and 0.7 Å of both atoms' shortest: Sc–Ru 7.6 per nm² at 2.74–3.39 Å, Sc–Al 20.2 per nm² at 2.92–3.35 Å", "structure": {"cell_A": [[4.976, 0.0, 0.0], [0.0, 15.925, 0.0], [0.0, 0.0, 48.0]], "symbols": "Ru Ru Al Al Al Al Ru Ru Al Al Al Al Ru Ru Al Al Al Al Ru Ru Al Al Al Al Ru Ru Al Al Al Al Ru Ru Al Al Al Al Ru Ru Al Al Al Al Ru Ru Al Al Al Al Ru Ru Al Al Al Al Ru Ru Al Al Al Al Ru Ru Al Al Al Al Ru Ru Al Al Al Al Ru Ru Al Al Al Al Ru Ru Al Al Al Al Ru Ru Al Al Al Al Ru Ru Al Al Al Al Ru Ru Al Al Al Al Ru Ru Al Al Al Al Ru Ru Al Al Al Al Ru Ru Al Al Al Al Ru Ru Al Al Al Al Ru Ru Al Al Al Al Sc S Sc S Sc S Sc S Sc S Sc S Sc S Sc S Sc S Sc S Sc S Sc S Sc S Sc S Sc S Sc S Sc S Sc S Sc S Sc S Sc S Sc S Sc S Sc S Sc S Sc S Sc S Sc S Sc S Sc S", "substrate_atoms": 132, "positions_from_the_learned_potential_A": [[3.59, 5.94, 7.01], [1.1, 4.01, 7.01], [3.57, 3.38, 6.67], [1.08, 6.58, 6.68], [3.67, 0.45, 6.8], [1.19, 1.53, 6.81], [2.51, 1.97, 8.95], [0.03, 0.02, 8.95], [2.47, 7.29, 8.86], [4.96, 2.66, 8.86], [2.56, 4.58, 8.92], [0.07, 5.37, 8.92], [1.41, 5.97, 11.01], [3.9, 3.98, 11.01], [1.4, 3.33, 10.97], [3.89, 6.62, 10.96], [1.45, 0.63, 10.97], [3.93, 1.36, 10.97], [0.3, 1.99, 13.05], [2.79, 0.0, 13.05], [0.3, 7.33, 13.05], [2.79, 2.62, 13.05], [0.3, 4.61, 13.05], [2.79, 5.34, 13.05], [4.17, 5.97, 15.12], [1.68, 3.98, 15.12], [4.17, 3.35, 15.12], [1.68, 6.6, 15.12], [4.17, 0.63, 15.12], [1.68, 1.36, 15.12], [3.06, 1.99, 17.19], [0.57, 0.0, 17.19], [3.06, 7.33, 17.19], [0.57, 2.62, 17.19], [3.06, 4.61, 17.19], [0.57, 5.34, 17.19], [1.95, 5.97, 19.26], [4.44, 3.98, 19.26], [1.95, 3.35, 19.26], [4.44, 6.6, 19.26], [1.95, 0.63, 19.26], [4.44, 1.36, 19.26], [0.84, 1.99, 21.33], [3.33, 0.0, 21.33], [0.84, 7.33, 21.33], [3.33, 2.62, 21.33], [0.84, 4.61, 21.33], [3.33, 5.34, 21.33], [4.71, 5.97, 23.37], [2.21, 3.98, 23.37], [4.7, 3.35, 23.41], [2.23, 6.61, 23.43], [4.67, 0.63, 23.41], [2.18, 1.37, 23.41], [3.55, 1.99, 25.45], [1.07, 0.0, 25.44], [3.65, 7.32, 25.53], [1.08, 2.62, 25.51], [3.56, 4.61, 25.44], [1.07, 5.35, 25.47], [2.55, 5.96, 27.42], [4.93, 3.99, 27.42], [2.46, 3.36, 27.59], [0.1, 6.63, 27.63], [2.27, 0.51, 27.6], [4.76, 1.49, 27.6], [3.59, 13.9, 7.01], [1.1, 11.97, 7.01], [3.57, 11.34, 6.67], [1.08, 14.54, 6.68], [3.67, 8.42, 6.8], [1.19, 9.49, 6.81], [2.51, 9.93, 8.95], [0.03, 7.98, 8.95], [2.47, 15.25, 8.86], [4.96, 10.62, 8.86], [2.56, 12.54, 8.92], [0.07, 13.33, 8.92], [1.41, 13.93, 11.01], [3.9, 11.94, 11.01], [1.4, 11.3, 10.97], [3.89, 14.58, 10.96], [1.45, 8.59, 10.97], [3.93, 9.33, 10.97], [0.3, 9.95, 13.05], [2.79, 7.96, 13.05], [0.3, 15.29, 13.05], [2.79, 10.58, 13.05], [0.3, 12.57, 13.05], [2.79, 13.3, 13.05], [4.17, 13.93, 15.12], [1.68, 11.94, 15.12], [4.17, 11.31, 15.12], [1.68, 14.56, 15.12], [4.17, 8.59, 15.12], [1.68, 9.32, 15.12], [3.06, 9.95, 17.19], [0.57, 7.96, 17.19], [3.06, 15.29, 17.19], [0.57, 10.58, 17.19], [3.06, 12.57, 17.19], [0.57, 13.3, 17.19], [1.95, 13.93, 19.26], [4.44, 11.94, 19.26], [1.95, 11.31, 19.26], [4.44, 14.56, 19.26], [1.95, 8.59, 19.26], [4.44, 9.32, 19.26], [0.84, 9.95, 21.33], [3.33, 7.96, 21.33], [0.84, 15.29, 21.33], [3.33, 10.58, 21.33], [0.84, 12.57, 21.33], [3.33, 13.3, 21.33], [4.7, 13.94, 23.37], [2.23, 11.94, 23.37], [4.72, 11.31, 23.43], [2.22, 14.57, 23.41], [4.7, 8.59, 23.41], [2.21, 9.33, 23.41], [3.63, 9.94, 25.44], [1.13, 7.98, 25.45], [3.57, 15.3, 25.52], [1.17, 10.61, 25.53], [3.57, 12.57, 25.47], [1.08, 13.31, 25.44], [2.46, 13.92, 27.42], [0.08, 11.95, 27.42], [2.61, 11.29, 27.62], [4.97, 14.56, 27.59], [2.48, 8.44, 27.62], [4.97, 9.47, 27.6], [3.65, 4.95, 40.98], [1.17, 4.95, 41.33], [1.17, 4.95, 38.62], [3.66, 4.95, 38.52], [3.66, 4.95, 35.97], [1.17, 4.95, 35.97], [1.18, 4.96, 33.37], [3.66, 4.95, 33.36], [3.7, 4.98, 29.75], [1.2, 4.95, 30.82], [3.65, 10.26, 40.98], [1.17, 10.26, 41.33], [1.17, 10.26, 38.62], [3.66, 10.25, 38.52], [3.66, 10.26, 35.97], [1.17, 10.26, 35.97], [1.19, 10.27, 33.39], [3.68, 10.26, 33.32], [3.75, 10.24, 30.21], [1.24, 10.26, 30.83], [1.17, 7.6, 40.98], [3.65, 7.6, 41.33], [3.66, 7.6, 38.62], [1.17, 7.6, 38.52], [1.17, 7.61, 35.97], [3.66, 7.61, 35.97], [3.69, 7.6, 33.39], [1.2, 7.61, 33.32], [1.28, 7.6, 30.23], [3.75, 7.6, 30.83], [3.65, 15.57, 40.98], [1.17, 15.57, 41.33], [1.17, 15.56, 38.62], [3.66, 15.56, 38.52], [3.66, 15.57, 35.97], [1.17, 15.57, 35.97], [1.14, 15.56, 33.36], [3.63, 15.57, 33.33], [3.54, 15.53, 30.1], [1.07, 15.57, 30.8], [1.17, 12.91, 40.98], [3.65, 12.91, 41.33], [3.66, 12.91, 38.62], [1.17, 12.91, 38.52], [1.17, 12.92, 35.97], [3.66, 12.92, 35.97], [3.66, 12.91, 33.37], [1.17, 12.92, 33.36], [1.17, 12.86, 29.76], [3.66, 12.9, 30.82], [1.17, 2.29, 40.98], [3.65, 2.29, 41.33], [3.66, 2.29, 38.62], [1.17, 2.29, 38.52], [1.17, 2.3, 35.97], [3.66, 2.3, 35.97], [3.63, 2.31, 33.36], [1.14, 2.3, 33.33], [1.07, 2.33, 30.12], [3.58, 2.29, 30.8]], "relaxed_positions_A": [[3.59, 5.94, 7.01], [1.1, 4.01, 7.01], [3.57, 3.38, 6.67], [1.08, 6.58, 6.68], [3.67, 0.45, 6.8], [1.19, 1.53, 6.81], [2.51, 1.97, 8.95], [0.03, 0.02, 8.95], [2.47, 7.29, 8.86], [4.96, 2.66, 8.86], [2.56, 4.58, 8.92], [0.07, 5.37, 8.92], [1.41, 5.97, 11.01], [3.9, 3.98, 11.01], [1.4, 3.33, 10.97], [3.89, 6.62, 10.96], [1.45, 0.63, 10.97], [3.93, 1.36, 10.97], [0.3, 1.99, 13.05], [2.79, 0.0, 13.05], [0.3, 7.33, 13.05], [2.79, 2.62, 13.05], [0.3, 4.61, 13.05], [2.79, 5.34, 13.05], [4.17, 5.97, 15.12], [1.68, 3.98, 15.12], [4.17, 3.35, 15.12], [1.68, 6.6, 15.12], [4.17, 0.63, 15.12], [1.68, 1.36, 15.12], [3.06, 1.99, 17.19], [0.57, 0.0, 17.19], [3.06, 7.33, 17.19], [0.57, 2.62, 17.19], [3.06, 4.61, 17.19], [0.57, 5.34, 17.19], [1.95, 5.97, 19.26], [4.44, 3.98, 19.26], [1.95, 3.35, 19.26], [4.44, 6.6, 19.26], [1.95, 0.63, 19.26], [4.44, 1.36, 19.26], [0.84, 1.99, 21.33], [3.33, 0.0, 21.33], [0.84, 7.33, 21.33], [3.33, 2.62, 21.33], [0.84, 4.61, 21.33], [3.33, 5.34, 21.33], [4.72, 5.97, 23.39], [2.23, 3.98, 23.39], [4.72, 3.33, 23.41], [2.25, 6.62, 23.42], [4.7, 0.61, 23.41], [2.21, 1.38, 23.41], [3.61, 1.98, 25.47], [1.12, 0.01, 25.47], [3.66, 7.32, 25.52], [1.14, 2.61, 25.52], [3.61, 4.6, 25.45], [1.13, 5.37, 25.44], [2.59, 5.93, 27.44], [5.07, 4.01, 27.44], [2.6, 3.35, 27.58], [0.12, 6.6, 27.6], [2.35, 0.5, 27.61], [4.84, 1.49, 27.61], [3.59, 13.9, 7.01], [1.1, 11.97, 7.01], [3.57, 11.34, 6.67], [1.08, 14.54, 6.68], [3.67, 8.42, 6.8], [1.19, 9.49, 6.81], [2.51, 9.93, 8.95], [0.03, 7.98, 8.95], [2.47, 15.25, 8.86], [4.96, 10.62, 8.86], [2.56, 12.54, 8.92], [0.07, 13.33, 8.92], [1.41, 13.93, 11.01], [3.9, 11.94, 11.01], [1.4, 11.3, 10.97], [3.89, 14.58, 10.96], [1.45, 8.59, 10.97], [3.93, 9.33, 10.97], [0.3, 9.95, 13.05], [2.79, 7.96, 13.05], [0.3, 15.29, 13.05], [2.79, 10.58, 13.05], [0.3, 12.57, 13.05], [2.79, 13.3, 13.05], [4.17, 13.93, 15.12], [1.68, 11.94, 15.12], [4.17, 11.31, 15.12], [1.68, 14.56, 15.12], [4.17, 8.59, 15.12], [1.68, 9.32, 15.12], [3.06, 9.95, 17.19], [0.57, 7.96, 17.19], [3.06, 15.29, 17.19], [0.57, 10.58, 17.19], [3.06, 12.57, 17.19], [0.57, 13.3, 17.19], [1.95, 13.93, 19.26], [4.44, 11.94, 19.26], [1.95, 11.31, 19.26], [4.44, 14.56, 19.26], [1.95, 8.59, 19.26], [4.44, 9.32, 19.26], [0.84, 9.95, 21.33], [3.33, 7.96, 21.33], [0.84, 15.29, 21.33], [3.33, 10.58, 21.33], [0.84, 12.57, 21.33], [3.33, 13.3, 21.33], [4.72, 13.94, 23.39], [2.24, 11.95, 23.39], [4.74, 11.29, 23.42], [2.24, 14.58, 23.41], [4.71, 8.57, 23.41], [2.22, 9.34, 23.41], [3.65, 9.93, 25.46], [1.16, 7.98, 25.46], [3.63, 15.3, 25.52], [1.17, 10.6, 25.52], [3.61, 12.54, 25.44], [1.13, 13.32, 25.45], [2.59, 13.91, 27.44], [0.1, 11.98, 27.44], [2.61, 11.31, 27.6], [5.09, 14.56, 27.58], [2.54, 8.44, 27.62], [5.03, 9.47, 27.62], [3.62, 4.95, 40.96], [1.13, 4.95, 41.31], [1.13, 4.95, 38.6], [3.62, 4.95, 38.5], [3.62, 4.95, 35.95], [1.14, 4.95, 35.95], [1.14, 4.94, 33.31], [3.62, 4.95, 33.33], [3.59, 5.06, 29.85], [1.12, 4.94, 30.78], [3.62, 10.26, 40.96], [1.13, 10.26, 41.31], [1.13, 10.26, 38.6], [3.62, 10.26, 38.5], [3.62, 10.26, 35.95], [1.14, 10.26, 35.95], [1.16, 10.26, 33.33], [3.64, 10.26, 33.29], [3.69, 10.18, 30.2], [1.19, 10.3, 30.79], [1.13, 7.6, 40.96], [3.62, 7.6, 41.31], [3.62, 7.6, 38.6], [1.13, 7.6, 38.5], [1.14, 7.61, 35.95], [3.62, 7.61, 35.95], [3.64, 7.61, 33.33], [1.16, 7.61, 33.29], [1.2, 7.7, 30.2], [3.68, 7.58, 30.79], [3.62, 15.57, 40.96], [1.13, 15.57, 41.31], [1.13, 15.56, 38.6], [3.62, 15.56, 38.5], [3.62, 15.57, 35.95], [1.14, 15.57, 35.95], [1.12, 15.57, 33.3], [3.61, 15.58, 33.29], [3.56, 15.64, 30.15], [1.08, 15.53, 30.74], [1.13, 12.91, 40.96], [3.62, 12.91, 41.31], [3.62, 12.91, 38.6], [1.13, 12.91, 38.5], [1.14, 12.92, 35.95], [3.62, 12.92, 35.95], [3.62, 12.93, 33.31], [1.14, 12.92, 33.33], [1.1, 12.82, 29.85], [3.61, 12.93, 30.78], [1.13, 2.3, 40.96], [3.62, 2.29, 41.31], [3.62, 2.29, 38.6], [1.13, 2.29, 38.5], [1.14, 2.3, 35.95], [3.62, 2.3, 35.95], [3.61, 2.3, 33.3], [1.12, 2.29, 33.29], [1.08, 2.24, 30.16], [3.57, 2.34, 30.74]], "largest_force_eV_per_A": 0.047}, "notes_on_the_results": {"known_limit": "Against measurements of liquid metals on crystals with a gap, this method's works of separation did worse than predicting no change. They are those of ideal, clean faces, and can be many times the measured ones, above all on diamond, SiC and nitrides. ", "warnings": ["Alone, the slab of RuAl₂ has states deep in its gap, as a face that isn't fully reconstructed does. Its bare levels, the dipole and the work may therefore be far from a real surface's, and so may the line-up where the crystals hardly bond.", "The Fermi level has reached r²SCAN's own valence band, whose carriers hold it back, so the barriers are less sure. The edges are read just behind the relaxed atoms.", "A negative barrier's size isn't reliable, since the edges were corrected after the charge had settled, and the k-mesh misses the band's extremum. It means that there is little or no barrier, and that the other is about the gap."]}, "run_times": ["structure search with the learned potential PET-MAD and D3 (192 atoms): 388 s on 16 vCPUs (AMD EPYC).", "r²SCAN+rVV10 potentials and edges of a bulk crystal in our DFT code (6 atoms): 6 s on 16 vCPUs (AMD EPYC).", "HSE06 band edges of a bulk crystal in our DFT code (6 atoms): 12 s on 16 vCPUs (Intel Xeon).", "r²SCAN+rVV10 relaxation of a slab in our DFT code, 3 runs (60 to 192 atoms): 212 to 900 s each on 16 vCPUs (AMD EPYC, Intel Xeon).", "r²SCAN+rVV10 single point of a slab in our DFT code, 3 runs (60 to 192 atoms): 80 to 867 s each on 16 vCPUs (Intel Xeon)."]}